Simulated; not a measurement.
{"property": "ideal shear strength", "host": "Ge", "host_structure": "diamond-cubic", "load": "shear on (1 1 1) along [1 1 -2]", "guest": "Be on 1 of 16 Ge sites", "cell": "Ge15Be", "series": ["The ideal strength of diamond-cubic Ge in shear on (1 1 1) along [1 1 -2], with a guest on 1 of 16 Ge sites", "The ideal strength of diamond-cubic Ge in shear on (1 1 1) along [1 1 -2], by its share of Be on Ge sites"], "definition": "The crystal's (1 1 1) planes, whose normal is z, are sheared evenly towards [1 1 -2], which is x, with its atoms and the other five stresses relaxed. The guests form an ordered, neutral superlattice, whether or not so much would dissolve. Its planes of guests can set the peak, so a random solution's strength may be quite different. The ideal strength is the first peak of the true stress against the engineering strain, along a path that keeps the cell's periodicity and the symmetry that the load leaves. It is an upper bound for a crystal with no defects, and real ones usually fail far below it.", "method": "r²SCAN, PBEsol and RPBE each relaxed the crystal and followed its own path, in VASP 6.6.1 (a patched build), in a cell of 16 atoms with 216 k-points and Gaussian smearing of 0.1 eV. All values are from plane waves to 600 eV and the PAW datasets Ge_d_GW and Be. Stresses were corrected for the basis's Pulay stress. An optimiser of ours relaxed whatever the load's symmetry leaves free, until what was left should change the stress by about 1% or 0.02 GPa, though a point, even the peak, can be some 6% high where the crystal is about to give way. The highest point was then nudged, within that symmetry, and relaxed again more tightly. A fall of under 2% or 0.1 GPa isn't counted as a peak. The peak is the highest calculated point, so its strain can be off by half a step, and its stress can be about 2% low. HSE06 is a single point at r²SCAN's peak, on 8 k-points. Its stress is the slope of its energy along that path, with r²SCAN's change to the finer mesh added, so it only estimates its own peak. The runs had no spin, and at the highest stress a start from parallel moments found no lower state. With no load, the cell was also relaxed from a shake, which found nothing over 0.015 eV lower. It was then relaxed with each unlike bond of the guest pulled open by 1 Å, which found nothing over 0.01 eV lower. The pure host's path, on its own usual k-mesh, was tested near its highest stress, and further back if it was unstable there. The test took the phonons by finite displacements (Phonopy), at the 16 wavevectors of a supercell of 32 atoms with 64 k-points, and long waves in every direction from the elastic constants under that stress. It misses instabilities at other wavevectors, and any that has healed by that strain. Wavevectors are in the conventional cell's reciprocal vectors. Gaps are those on the k-mesh. There is no spin–orbit coupling, zero-point motion or temperature.", "known_errors": "Values of this sort haven't been checked against measurements. In a sample of cases, a finer k-mesh with less smearing moved most peaks by under 1%, but several metals' by up to 7%. Where a curve pauses, the mesh can also decide whether that pause counts as the first peak, and so change the value severalfold. Single points in a second code, our DFT code, on the same structures gave most peak stresses within 2%, and all over 1 GPa within 6%. Where PBEsol's peak was estimated in the same way as HSE06's, as a test, it missed that functional's own by 1% at the median, but by over 10% in a few cases. With free carriers the first slope is less certain than the peak. On the finer mesh with less smearing it rose by 6% with B in Si, though it didn't move with Si in AlN.", "doubts": ["Some of these results are doubtful; see the notes after them."], "peak_stress_GPa": {"r2SCAN": 6.38, "PBEsol": 4.79, "RPBE": 5.0, "HSE06": 6.17}, "agreement": "The methods span 1.59 GPa, or 28% of their mean size.", "strain_at_the_peak_percent": {"r2SCAN": 35.0, "PBEsol": 33.4, "RPBE": 31.5}, "how_the_path_ends": {"r2SCAN, PBEsol and RPBE": "The stress passes through a smooth peak."}, "earlier_instability": "Whether a distortion that the path forbids sets in earlier wasn't tested. In r²SCAN, in the pure host, no tested phonon or long wave is clearly unstable at a strain of 24.5%, where the stress is 98% of its highest.", "pure_host_peak_stress_on_the_same_k_points_GPa": {"r2SCAN": 6.19, "PBEsol": 4.73, "RPBE": 4.94}, "change_from_the_pure_host_percent": {"r2SCAN": 3.0, "PBEsol": 1.2, "RPBE": 1.1}, "agreement_on_the_change": "A method is within 2 percentage points of zero, so the sign is unsure. The methods span 1.9 percentage points, or 108% of their mean size.", "unstrained_crystal": {"space_group": "F-43m (216)", "conventional_cell_to_which_the_indices_refer_as_a_mean_over_the_supercell": {"r2SCAN": {"a_ang": 5.623}, "PBEsol": {"a_ang": 5.61}, "RPBE": {"a_ang": 5.75}}, "volume_that_the_guest_adds_good_to_about_1_r2SCAN_ang3": -11.1, "structure_r2SCAN": {"cell_ang": [[-2.295, 3.976, 6.493], [-2.295, -3.976, 6.493], [4.591, 0.0, 6.493]], "atoms_ang": ["Ge 0.000 0.000 2.275", "Ge 2.255 0.000 3.275", "Ge 2.446 0.000 5.734", "Ge -1.128 -1.953 3.275", "Ge -1.223 -2.118 5.734", "Ge 1.128 -1.953 6.464", "Ge 1.157 -2.003 8.921", "Ge -1.128 1.953 3.275", "Ge -1.223 2.118 5.734", "Ge 1.128 1.953 6.464", "Ge 1.157 2.003 8.921", "Ge -2.255 0.000 6.464", "Ge -2.313 0.000 8.921", "Ge 0.000 0.000 9.739", "Ge 0.000 0.000 12.192", "Be 0.000 0.000 0.000"]}}, "path_r2SCAN": {"columns": ["strain_percent", "stress_GPa", "energy_meV_per_atom", "volume_change_percent", "strain_along_z_percent", "the_Ge–Be_bond_that_stretches_most_ang", "gap_eV"], "rows": ["0.0 | 0.0 | 0.0 | 0.0 | 0.0 | 2.275 | 0.0", "1.4 | 0.51 | 0.5 | 0.0 | 0.0 | 2.277 | 0.0", "3.5 | 1.17 | 3.0 | -0.1 | 0.0 | 2.275 | 0.0", "7.0 | 2.13 | 11.0 | -0.1 | -0.1 | 2.275 | 0.0", "10.5 | 3.07 | 23.8 | -0.2 | -0.3 | 2.283 | 0.0", "14.0 | 3.95 | 41.2 | -0.4 | -0.4 | 2.288 | 0.0", "17.5 | 4.77 | 63.1 | -0.6 | -0.4 | 2.303 | 0.0", "21.0 | 5.44 | 88.8 | -0.7 | -0.3 | 2.321 | 0.0", "24.5 | 5.9 | 117.8 | -1.1 | -0.2 | 2.342 | 0.0", "28.0 | 6.17 | 148.5 | -1.4 | -0.1 | 2.366 | 0.0", "31.5 | 6.29 | 180.2 | -1.9 | -0.3 | 2.387 | 0.0", "35.0 | 6.38 | 212.4 | -2.5 | -0.4 | 2.409 | 0.0", "38.5 | 6.33 | 245.1 | -3.2 | -0.5 | 2.441 | 0.0", "42.0 | 6.04 | 277.3 | -4.0 | -0.7 | 2.49 | 0.0"]}, "path_PBEsol_strain_percent_and_stress_GPa": "0.0 0.0; 1.4 0.44; 3.5 1.02; 7.0 1.84; 10.5 2.64; 14.0 3.38; 17.5 4.07; 21.0 4.55; 24.5 4.78; 28.0 4.77; 31.5 4.76; 33.4 4.79; 35.0 4.79; 36.8 4.61; 38.5 4.34", "path_RPBE_strain_percent_and_stress_GPa": "0.0 0.0; 1.4 0.41; 3.5 0.98; 7.0 1.78; 10.5 2.55; 14.0 3.27; 17.5 3.94; 21.0 4.46; 24.5 4.8; 28.0 4.97; 31.5 5.0; 35.0 4.97; 38.5 4.8", "at_the_highest_stress_r2SCAN": {"space_group": "Cm (8)", "stresses_xx_yy_zz_yz_xz_xy_GPa_tension_positive": [0.04, 0.04, 0.04, 0.0, 6.38, 0.0], "bonds_in_the_cell_with_their_lengths_unstrained_and_here_ang": ["1 Ge–Be: 2.28 to 2.41", "1 Ge–Be: 2.28 to 2.40", "4 Ge–Ge: 2.47 to 2.57", "2 Ge–Ge: 2.46 to 2.55", "2 Ge–Ge: 2.45 to 2.53", "4 Ge–Ge: 2.46 to 2.53", "2 Ge–Ge: 2.47 to 2.53", "3 more sets", "4 Ge–Ge: 2.46 to 2.44", "2 Ge–Be: 2.28 to 2.24", "2 Ge–Ge: 2.47 to 2.42"], "structure": {"cell_ang": [[0.123, 4.154, 6.469], [0.123, -4.154, 6.469], [6.571, 0.0, 6.469]], "atoms_ang": ["Ge 0.939 0.000 2.220", "Ge 3.223 0.000 3.302", "Ge 4.338 0.000 5.569", "Ge 0.043 -2.024 3.293", "Ge 0.843 -2.177 5.726", "Ge 3.289 -2.026 6.491", "Ge 4.262 -2.081 8.828", "Ge 0.043 2.024 3.293", "Ge 0.843 2.177 5.726", "Ge 3.289 2.026 6.491", "Ge 4.262 2.081 8.828", "Ge 0.102 0.000 6.494", "Ge 0.986 0.000 8.886", "Ge 3.356 0.000 9.761", "Ge 4.269 0.000 12.116", "Be -0.003 0.000 0.010"]}}, "gaps_there_on_HSE06's_mesh_eV": {"HSE06": 0.0, "r2SCAN": 0.0}, "notes_on_the_results": {"doubts": ["HSE06's estimate is rough, since on its coarser k-mesh the same estimate of r²SCAN's own stress is 9% off."]}, "run_times": ["r²SCAN relaxation of the crystal, in VASP, 2 runs (2 atoms): 35 to 154 s each on 16 vCPUs (AMD EPYC).", "r²SCAN relaxations of the crystal with its guest, in VASP (16 atoms): 2,792 s on 32 vCPUs (AMD EPYC).", "r²SCAN relaxation of the crystal, in VASP (16 atoms): 3,605 s on 32 vCPUs (AMD EPYC).", "r²SCAN relaxations along the path, in VASP, 14 runs (16 atoms): 1,490 to 5,897 s each on 32 vCPUs (AMD EPYC, Intel Xeon).", "r²SCAN relaxations along the path, in VASP, 7 runs (2 atoms): 726 to 1,581 s each on 16 vCPUs (AMD EPYC, Intel Xeon).", "r²SCAN phonons and stiffness of the unstrained crystal, in VASP (32 atoms): 3,230 s on 32 vCPUs (AMD EPYC).", "r²SCAN phonons and stiffness of the strained crystal, in VASP (32 atoms): 5,854 s on 32 vCPUs (Intel Xeon).", "r²SCAN single point at the peak, and a trial of moments, in VASP (16 atoms): 1,346 s on 32 vCPUs (AMD EPYC).", "HSE06 single point at the peak, in VASP (16 atoms): 3,108 s on 32 vCPUs (AMD EPYC).", "r²SCAN single point at the peak, in VASP (16 atoms): 103 s on 32 vCPUs (AMD EPYC).", "PBEsol relaxation of the crystal, in VASP (16 atoms): 357 s on 32 vCPUs (AMD EPYC).", "PBEsol relaxations along the path, in VASP, 10 runs (16 atoms): 1,290 to 2,353 s each on 32 vCPUs (AMD EPYC, Intel Xeon).", "PBEsol relaxation of the crystal, in VASP (2 atoms): 47 s on 16 vCPUs (AMD EPYC).", "PBEsol relaxations along the path, in VASP (2 atoms): 526 s on 16 vCPUs (AMD EPYC).", "RPBE relaxation of the crystal, in VASP (16 atoms): 608 s on 32 vCPUs (AMD EPYC).", "RPBE relaxations along the path, in VASP, 9 runs (16 atoms): 1,228 to 5,705 s each on 32 vCPUs (AMD EPYC, Intel Xeon).", "RPBE relaxation of the crystal, in VASP (2 atoms): 286 s on 16 vCPUs (AMD EPYC).", "RPBE relaxations along the path, in VASP (2 atoms): 551 s on 16 vCPUs (AMD EPYC)."]}